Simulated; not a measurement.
{"property": "binding of a point defect to a dislocation", "host": "W", "host_structure": "bcc", "dislocation": "1/2⟨111⟩ edge dislocation", "burgers_vector": "1/2⟨111⟩, 2.73 Å long", "line": "⟨112⟩", "glide_plane": "{110}", "defect": "Ta in place of W", "series": ["Substitutes for W, and its vacancy, at the 1/2⟨111⟩ edge dislocation in W, by defect", "Ta in place of W at the dislocations of W, by dislocation", "Substitutional Ta at the 1/2⟨111⟩ edge dislocation in bcc elements, by host"], "definition": "The defect's energy in the perfect crystal less that at its best place found at the core, each over the same cell without it, so that a positive value means attraction. The defect is defined by the atoms added and removed, and may take any shape.", "cell": "A periodic cell of 609 atoms, 7.7 Å long along the line, has two straight dislocations of opposite sign. Each lies 24 Å from the nearest other, and the cell was strained to cancel its mean normal stresses across the line, which leaves shear stresses of up to 0.2 GPa. One dislocation takes the defect.", "method": "Plane-wave PAW DFT in our DFT code, at 0 K, with no vibrations or spin–orbit coupling. Every run has a cutoff of 330 eV (the middle of its fade, and below the program's default for many elements), with our DFT code's larger frozen core for W, and Gaussian smearing of 0.25 eV. PBEsol relaxed the structures, at its own lattice. The values in r²SCAN and RPBE are single points on those, scaled to each one's own volume. Each supercell's energy follows our DFT code's search for lower electronic states, magnetic ones included. The reference is a perfect supercell of 216 atoms with the same length along the line. Forces are under 0.02 eV/Å, with the atoms over 11 Å across the line from the defect held, on a 1×1×2 k-mesh that is shifted by a quarter step. Half-shifted meshes of 2×2×8 and 3×3×8 in the two cells, run from the same moments with no new search, change PBEsol's binding by +0.02 eV, which is added to each method's value. They also decide between places within 0.08 eV.", "search": "At the core the learned potential PET-MAD made 48 relaxations, from unlike sites and from random leaps. DFT relaxed 5 structures: the lowest of those and some sites picked for their strain or bonding. The perfect crystal was searched likewise, with 1 in DFT.", "known_errors": "This kind of calculation narrowly missed its check against measurements. r²SCAN gave 9 of 13 bindings within a factor of 1.5 (median error 18%), while H in Al, N in Fe, O in Ta and Ag in Al were 36 to 70% too weak. Differences between like cases had 13 of 16 signs right, but a median error of 53%, where 50% was allowed. That covers only the hosts Al, Fe, Ni, Cu, Ag, Ta and W. In a test with embedded-atom potentials, this cell bound a vacancy 6% more strongly in W and 2% more strongly in Fe than a cell over twice as wide. In 5 DFT repeats, a line at least half as long again changed the binding by 0.015 eV (3%) on average. In 11 random cases, a search twice as wide and from another seed changed none by over 0.03 eV (3%). On nine bindings in Al, Cu, Mo and W, eight of them in smaller cells, r²SCAN in VASP differed by 0.012 eV (2%) on average, and by at most 0.035 eV (9%). On 27 in Al, Nb and Ta it differed by 0.029 eV (4%) on average, and most for Fe, whose moments differed too: by 0.12 eV (14%) in Ta, and by 0.23 eV in Nb, where our DFT code found no binding. In 58 tests of r²SCAN, PBEsol and RPBE on small cells, these settings gave forces within 0.5% of those at 600 eV with the default cores.", "binding_energy_eV": {"PBEsol": 0.35, "r²SCAN": 0.43, "RPBE": 0.37}, "agreement": "All find attraction. They span 0.08 eV, or 21% of their mean size.", "by_place": {"about": "PBEsol's binding at each unlike place that it relaxed, on the relaxations' mesh, plus the finer meshes' change of the best place's binding. So the other rows can be 0.1 eV off.", "columns": ["x from the core's middle (Å)", "y", "the clean site's volume (% over the crystal's)", "nearest atoms", "binding (eV)"], "rows": [[0.3, 1.7, 16.7, "13 W at 2.72–3.37 Å", 0.35], [-0.8, 1.7, 16.0, "12 W at 2.71–3.34 Å", 0.33], [-4.7, -14.0, -0.1, "14 W at 2.74–3.17 Å", 0.0, "between the dislocations"], [-0.2, -2.9, -5.0, "14 W at 2.62–3.13 Å", -0.18], [-1.0, -0.6, -2.9, "11 W at 2.50–3.11 Å", -0.35]]}, "structures_in_PBEsol": {"about": "Of the main states. Atoms are given in Å from the guest, with z along the line, and at the core y normal to {110}. The crystal's nearest neighbours are 2.73 Å apart. A Löwdin charge depends on its basis, and suits only a comparison of the two places.", "clean_core": {"atoms_unlike_the_crystal's_by_common_neighbour_analysis_in_7.73_ang_of_line": {"other": 12}}, "at_the_core": {"ang_from_the_core's_middle": 1.8, "side": "away from the extra half-plane (stretched)", "clean_site's_Voronoi_volume_percent_over_the_crystal's": 16.7, "nearest_atoms": "13 W at 2.72–3.37 Å", "ang_off_its_site": 0.09, "host_atoms_that_moved_over_0.3_bonds": 0, "Lowdin_charge_e": 0.13, "moment_added_to_the_cell_muB": 0.0, "atoms": ["Ta 0.00 0.00 0.00", "W 0.96 2.18 -1.31", "W -1.04 2.17 1.30", "W 0.33 -2.39 1.32", "W -0.47 -2.39 -1.32", "W 1.20 0.03 2.62", "W -1.27 0.02 -2.63", "W 3.20 0.11 0.03", "W 1.96 2.20 1.28", "W -2.04 2.19 -1.29", "W 2.01 -2.28 -1.22", "W -3.29 0.10 -0.04", "W 2.21 0.07 -2.54", "W -2.15 -2.29 1.21", "W -2.29 0.06 2.53", "W 2.84 -2.21 1.35", "W -2.98 -2.23 -1.37"]}, "in_the_perfect_crystal": {"nearest_atoms": "14 W at 2.75–3.16 Å", "ang_off_its_site": 0.0, "host_atoms_that_moved_over_0.3_bonds": 0, "Lowdin_charge_e": 0.07, "moment_added_to_the_cell_muB": 0.0, "atoms": ["Ta 0.00 0.00 0.00", "W 0.92 0.00 2.59", "W -0.92 0.00 -2.59", "W 0.92 -2.24 -1.30", "W -0.92 2.24 1.29", "W -0.92 -2.24 1.30", "W 0.92 2.24 -1.30", "W 2.75 0.00 0.00", "W -2.75 0.00 0.00", "W 1.82 2.23 1.29", "W 1.82 -2.23 1.29", "W -1.82 2.23 -1.29", "W -1.82 -2.23 -1.29", "W 1.82 0.00 -2.58", "W -1.82 0.00 2.58"]}}, "run_times": ["PBEsol relaxation of the host alone in the dipole's cell, with a search for lower electronic states, in our DFT code (609 atoms): 160 s on one H200.", "a search of a defect's sites and shapes, with the learned potential PET-MAD, 2 runs (216 to 609 atoms): 96 to 138 s each on 16 vCPUs (AMD EPYC).", "PBEsol relaxation of the defect in the dipole's cell, with a search for lower electronic states, in our DFT code, 3 runs (609 atoms): 124 to 130 s each on one H100.", "PBEsol relaxation of the defect in the dipole's cell, with a search for lower electronic states, in our DFT code, 2 runs (609 atoms): 141 to 144 s each on one H200.", "PBEsol single point of the host alone in the dipole's cell, on a finer mesh, in our DFT code (609 atoms): 91 s on one H200.", "PBEsol single point of the defect in the dipole's cell, on a finer mesh, in our DFT code, 2 runs (609 atoms): 90 to 91 s each on one H100.", "r²SCAN single point of the defect in the dipole's cell, with a search for lower electronic states, in our DFT code (609 atoms): 191 s on one H100.", "r²SCAN single point of the host alone in the dipole's cell, with a search for lower electronic states, in our DFT code (609 atoms): 192 s on one H200.", "RPBE single point of the defect in the dipole's cell, with a search for lower electronic states, in our DFT code (609 atoms): 115 s on one H200.", "RPBE single point of the host alone in the dipole's cell, with a search for lower electronic states, in our DFT code (609 atoms): 109 s on one H200.", "PBEsol relaxation of the host alone in the perfect supercell, with a search for lower electronic states, in our DFT code (216 atoms): 879 s on 8 vCPUs (AMD EPYC).", "PBEsol relaxation of the defect in the perfect supercell, with a search for lower electronic states, in our DFT code (216 atoms): 982 s on 8 vCPUs (AMD EPYC).", "PBEsol single point of the host alone in the perfect supercell, on a finer mesh, in our DFT code (216 atoms): 26 s on one H200.", "PBEsol single point of the defect in the perfect supercell, on a finer mesh, in our DFT code (216 atoms): 34 s on one H200.", "r²SCAN single point of the defect in the perfect supercell, with a search for lower electronic states, in our DFT code (216 atoms): 1,370 s on 8 vCPUs (AMD EPYC).", "r²SCAN single point of the host alone in the perfect supercell, with a search for lower electronic states, in our DFT code (216 atoms): 1,447 s on 8 vCPUs (AMD EPYC).", "RPBE single point of the defect in the perfect supercell, with a search for lower electronic states, in our DFT code (216 atoms): 894 s on 8 vCPUs (AMD EPYC).", "RPBE single point of the host alone in the perfect supercell, with a search for lower electronic states, in our DFT code (216 atoms): 934 s on 8 vCPUs (AMD EPYC)."]}